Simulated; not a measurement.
{"formula": "La5Pt2Al3", "space_group": "Cmcm", "property": "plasma frequency and Fermi velocity", "method": {"name": "r²SCAN", "program": "The DFT code and BoltzTraP2 26.3.1", "known_error": "In our tests on 28 metals, its plasma frequencies missed the measured ones by 13% in the median and were mostly too high, most of all in the magnets Fe and FeSn, at 1.7 and 2.6 times the measured."}, "notes": ["BoltzTraP2 interpolated the bands from 1296 irreducible k-points. The sums over the Fermi surface are at 300 K, without spin–orbit coupling. The plasma frequency is Drude's, unscreened. All electrons are taken to have one mean free path λ, which isn't calculated. Correlations that make electrons heavier are left out."], "values": {"plasma_frequency_eV": 1.96, "rms_fermi_velocity_1e5_m_per_s": 2.18, "resistivity_times_mean_free_path_1e-16_ohm_m2": 30.4, "lowest_plasma_frequency_eV": 1.81, "highest_plasma_frequency_eV": 2.15, "resistivity_times_mean_free_path_along_best_axis_1e-16_ohm_m2": 26.4, "resistivity_times_mean_free_path_along_worst_axis_1e-16_ohm_m2": 34.2}, "structure": {"cell": {"a": 14.419, "b": 7.143, "c": 10.594}, "sites": [["La", "4c", 0, 0.1196, 0.25], ["La", "8e", 0.3698, 0, 0], ["La", "8g", 0.2148, 0.7609, 0.25], ["Pt", "8f", 0, 0.183, 0.5631], ["Al", "4c", 0, 0.6042, 0.25], ["Al", "8e", 0.1477, 0, 0]], "relaxed_in": "r²SCAN", "starting_structure": "a guess, made by putting other elements into another crystal's structure, and relaxing or resizing it with learned potentials"}, "ground_state": {"method": "r²SCAN", "program": "dft", "energy_above_hull_meV_per_atom": 47, "magnetic_order": "none"}, "notes_on_the_results": {"notes": ["The plasma frequency is 2.15 eV along c, 1.90 along a and 1.81 along b, with a root mean square of 1.96. On their own k-mesh, these sums have 0.84 states per eV and atom at the Fermi level.", "The resistivity times λ is 26.4 × 10⁻¹⁶ Ω m² along c, 31.6 along a and 34.2 along b, with a harmonic mean of 30.4."]}, "run_times": {"this_property": ["r²SCAN single point with band energies, 10 runs (20 atoms, 108 k-points): from 28 s (bands at 37 k-points) to 2.5 min (bands at 648 k-points) on 16 vCPUs, summing to 15 min.", "BoltzTraP2, band interpolation and Boltzmann transport, 5 runs (20 atoms, 12 bands): from 2 s (37 irreducible k-points) to 10 s (1,296 irreducible k-points) on 4 vCPUs (Intel Xeon), summing to 22 s.", "Together these used 4.0 vCPU-hours."]}}